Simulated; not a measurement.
{"property": "energy of a planar fault in a random alloy", "host": "W", "host_structure": "bcc", "alloy": "W(1−x)V(x) at x = 0.25", "fault": "midpoint of the slip by 1/2[1 -1 1] on (1 1 0)", "series": ["The midpoint of the slip by 1/2[1 -1 1] on (1 1 0) in bcc W(1−x)V(x)"], "definition": "The energy is the excess over the same cell before it slips, for each unit of area. The midpoint lies at or near the top of the slip's barrier. It's the mean over six planes, each slipped in turn, with no atoms changing places, and so with no segregation. The alloy is taken as random, in the host's structure, and needn't be stable so.", "method": "r²SCAN, with plane waves and PAW, in a leaning periodic cell of 72 atoms with no vacuum, and one fault in its 13 Å. The cell is a special quasirandom one of our own making, with as many guests in each plane, annealed so that their pairs, and the changes in those on slipping, are near a random alloy's. Its volume and atoms were relaxed. After each slip the atoms and the cell's height relaxed again, with each atomic plane's centre held sideways. The plane waves faded out smoothly about a cutoff of 390 eV, with Gaussian smearing of 0.2 eV, and energies are taken to zero width. It was relaxed on 3×3×2 k-points, and its energy is on 6×5×4. The DFT code's search for lower electronic states ran on each final structure, on the coarser mesh, and included magnetic ones. PBEsol and RPBE repeated every slip as single points on r²SCAN's structures, at 360 and 360 eV. The structures were scaled by 0.995 for PBEsol and 1.009 for RPBE, which brings the pure host to that functional's own volume. There is no spin–orbit coupling, and no vibration or temperature. r²SCAN took 3 such cells, from different seeds, and the energy is their mean. The other methods took the first alone, and add r²SCAN's change from that to the mean. The details below are the first's.", "known_errors": "The energy of slip hasn't been checked against measurements. Denser k-meshes moved three metallic alloys' energies by about 2 mJ/m² or less, which is up to a third of a small one. Six pure metals in this short cell were within 3 mJ/m² of their own records, which is 16% for Ag. Dilute cells from different seeds can be alike, and then understate the error. ", "fault_energy_mJ_per_m2": {"r2SCAN": 1843, "PBEsol": 1806, "RPBE": 1655}, "agreement": "The methods agree on the sign. They span 188, or 11% of their mean size.", "by_cell_r2SCAN_mJ_per_m2": [1845, 1840, 1846], "by_slip_mJ_per_m2": {"r2SCAN": [1836, 1850, 1847, 1838, 1859, 1839], "PBEsol": [1799, 1811, 1812, 1797, 1821, 1802], "RPBE": [1648, 1660, 1658, 1650, 1669, 1651]}, "standard_deviation_of_single_slips_r2SCAN_mJ_per_m2": 8.9, "at_the_fault_r2SCAN": {"on_the_coarser_mesh_mJ_per_m2": 1838, "expansion_along_the_normal_ang": 0.18, "bonds_across_a_plane": {"V–V": {"count": 1.5, "mean_ang": 2.699}, "V–W": {"count": 9.0, "mean_ang": 2.734}, "W–W": {"count": 13.5, "mean_ang": 2.747}}}, "before_the_slip_r2SCAN": {"a_ang": 3.124, "a_over_the_host's": 0.9858, "bonds_in_the_cell": {"V–V": {"count": 17.0, "mean_ang": 2.688}, "V–W": {"count": 110.0, "mean_ang": 2.693}, "W–W": {"count": 161.0, "mean_ang": 2.716}}, "mean_bader_charges_e": {"W": -0.25, "V": 0.74}, "cell_ang": [[7.215, -5.101, 0.0], [1.804, 10.203, 0.0], [0.0, 0.0, 13.254]], "atoms_ang": ["W 0.926 1.255 1.116", "W 7.219 -1.280 1.109", "V 3.602 1.275 1.117", "W 2.720 3.814 1.139", "W 6.300 1.293 1.089", "W 5.411 3.817 1.120", "W 1.806 6.406 1.088", "V 8.125 3.814 1.095", "W 4.497 6.401 1.101", "V 1.801 -1.279 1.093", "W 5.413 -3.836 1.106", "W 4.479 -1.271 1.092", "W 0.003 -0.009 3.299", "W 6.332 -2.540 3.333", "W 2.712 0.032 3.299", "V 1.827 2.552 3.317", "W 5.402 0.027 3.315", "V 4.489 2.553 3.318", "W 0.919 5.083 3.321", "W 7.200 2.552 3.302", "V 3.607 5.090 3.319", "W 2.710 7.643 3.302", "W 6.285 5.094 3.324", "W 3.595 -2.550 3.323", "W 0.917 1.293 5.506", "V 7.225 -1.270 5.515", "V 3.608 1.288 5.511", "W 2.714 3.811 5.492", "W 6.298 1.283 5.537", "W 5.387 3.821 5.536", "W 1.816 6.368 5.523", "W 8.097 3.819 5.544", "V 4.511 6.370 5.524", "W 1.812 -1.280 5.522", "W 5.396 -3.822 5.538", "W 4.515 -1.259 5.527", "W -0.013 -0.014 7.740", "W 6.311 -2.543 7.723", "W 2.714 0.000 7.737", "W 1.824 2.555 7.710", "W 5.409 0.022 7.737", "V 4.522 2.555 7.720", "W 0.904 5.120 7.730", "V 7.209 2.557 7.737", "W 3.630 5.098 7.722", "W 2.697 7.645 7.755", "V 6.303 5.090 7.725", "W 3.602 -2.559 7.740", "W 0.909 1.253 9.944", "W 7.207 -1.270 9.938", "W 3.617 1.261 9.931", "W 2.710 3.837 9.929", "W 6.333 1.293 9.933", "W 5.424 3.823 9.914", "V 1.804 6.397 9.948", "W 8.127 3.794 9.942", "W 4.497 6.407 9.954", "V 1.811 -1.292 9.960", "W 5.393 -3.823 9.932", "V 4.492 -1.285 9.942", "W 0.009 -0.048 12.165", "W 6.288 -2.562 12.139", "W 2.706 -0.040 12.154", "W 1.814 2.543 12.163", "W 5.397 -0.006 12.135", "W 4.524 2.550 12.156", "W 0.904 5.132 12.135", "V 7.234 2.555 12.150", "W 3.600 5.131 12.147", "V 2.704 7.661 12.146", "W 6.316 5.092 12.156", "V 3.587 -2.544 12.145"]}, "run_times": ["r²SCAN relaxation of the perfect crystal, in the DFT code (1 atoms): 11 s on 8 vCPUs (AMD EPYC).", "r²SCAN relaxation and single point of the perfect alloy, in the DFT code, 3 runs (72 atoms): 1,431 to 2,501 s each on 16 vCPUs (Intel Xeon).", "r²SCAN relaxation and single point of the alloy, slipped on one plane, in the DFT code, 18 runs (72 atoms): 642 to 6,132 s each on 16 vCPUs (AMD EPYC, AMD EPYC 9755, Intel Xeon).", "PBEsol search for the perfect crystal's volume, in the DFT code (1 atoms): 5 s on 8 vCPUs (AMD EPYC).", "PBEsol single points on r²SCAN's structures, in the DFT code, 7 runs (72 atoms): 294 to 454 s each on 16 vCPUs (AMD EPYC, AMD EPYC 9755, Intel Xeon, Intel Xeon 6975P-C).", "RPBE search for the perfect crystal's volume, in the DFT code (1 atoms): 5 s on 8 vCPUs (AMD EPYC).", "RPBE single points on r²SCAN's structures, in the DFT code, 7 runs (72 atoms): 277 to 781 s each on 16 vCPUs (AMD EPYC, AMD EPYC 9755, Intel Xeon, Intel Xeon Platinum 8375C)."]}